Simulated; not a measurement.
{"formula": "Mo3CoPtN", "space_group": "P2_13", "property": "orbital make-up of the electronic states", "method": {"name": "r²SCAN, with Löwdin's projections of the states", "program": "our DFT code", "known_error": "In our tests on 61 crystals, our DFT code and VASP agreed within 0.05 eV on a centre and 1 point on a share nine times in ten, but another choice of orbitals often changes a share by 10 to 60% of itself, and typically moves a centre by 0.1 eV, or by 0.3 for an early metal's d and 0.7 for a metal's p."}, "notes": ["Our DFT code projects the states on free atoms' orbitals, made orthogonal by Löwdin's method, and our own script averages over energy, so counts and shares are approximate.", "A shell's centre is the mean energy of the middle 80% of its filled states, over all its element's atoms, and its marks are the means around their 10% and 90% points. Its count includes its share of the bonds, so a formally empty shell has one too.", "What a shell has below the lowest energy that is counted, as in the 2s bands of N, O and F, is left out, so its count can be short.", "Energies are from the Fermi level, and states are counted down to −12 eV. A shell may have gaps between its marks, so its centre is a mean and needn't be a level. Weight in a distant band can pull a mark far out, and the centre too.", "Densities of states are of both spins, and are converged to about 5%, except beside narrow peaks and in dips. Those at the Fermi level are averaged over about 0.1 eV, so beside a steep edge they take in its tail.", "The rest of the states lies in shells that aren't named, such as most elements' outer s, or in no orbital, as between the atoms. Most metals' empty p shells aren't projected on, so their neighbours' counts and shares take in part of that weight.", "These states are calculated without spin–orbit coupling, which would split Pt 5d.", "The remaining notes are on the crystal's structure and ground state.", "r²SCAN can give a metal moments that are too large, or that the real one lacks, and can choose the wrong order."], "structure": {"cell": {"a": 6.746}, "sites": [["Mo", "12b", 0.0403, 0.1275, 0.8055], ["Co", "4a", 0.1858, 0.1858, 0.1858], ["Pt", "4a", 0.5635, 0.5635, 0.5635], ["N", "4a", 0.874, 0.874, 0.874]], "relaxed_in": "r²SCAN", "starting_structure": "a guess, made by putting other elements into another crystal's structure, and relaxing or resizing it with learned potentials"}, "values": {"filled_shells": {"Mo 4d": {"electrons_per_atom": 5.0, "centre_eV": -3.1, "lower_mark_eV": -6.6, "upper_mark_eV": -0.7}, "Co 3d": {"electrons_per_atom": 7.7, "centre_eV": -2.49, "lower_mark_eV": -4.8, "upper_mark_eV": -0.7}, "Pt 5d": {"electrons_per_atom": 8.8, "centre_eV": -4.3, "lower_mark_eV": -5.8, "upper_mark_eV": -1.5}, "N 2p": {"electrons_per_atom": 4.0, "centre_eV": -6.31, "lower_mark_eV": -7.9, "upper_mark_eV": -3.1}}, "states_at_the_fermi_level_per_eV_per_atom": 0.72, "mean_states_per_eV_per_atom_in_ranges_from_the_fermi_level": {"−1.5 to 0 eV": 0.83, "−0.3 to 0 eV": 0.61, "0 to 0.3 eV": 0.56, "0 to 1.5 eV": 0.74}, "shares_at_the_fermi_level_percent": {"Mo 4d": 52, "Co 3d": 29, "Pt 5d": 9, "N 2p": 3, "the rest": 7}, "states_at_the_fermi_level_per_eV_per_atom_of_its_element": {"Mo 4d": 0.75, "Co 3d": 1.25, "Pt 5d": 0.39, "N 2p": 0.14}}, "ground_state": {"method": "r²SCAN", "program": "our DFT code", "energy_above_hull_meV_per_atom": 0, "magnetic_order": "ferromagnetic"}, "notes_on_the_results": {"notes": ["Within 1.5 eV of the Fermi level the density of states, per eV and atom and averaged over about 0.1 eV, is highest (1.11) at −1.35 eV. Within 1.5 eV of the Fermi level it is lowest (0.38) at +0.30 eV."]}, "run_times": {"this_property": ["Our DFT code, r²SCAN single point with density of states (24 atoms, 6×6×6 k-mesh, 10×10×10 k-mesh for the density of states, spin-polarised): 12 min on 16 vCPUs (Intel Xeon)."]}}